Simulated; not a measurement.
{"material": "Im-3m V(110) on R-3 ZnGeO₃(0001)", "family": "metals on semiconductors and insulators", "design": {"substrate": "ZnGeO3", "film": "V", "fit": 1}, "method": "One abrupt interface between two stoichiometric slabs in vacuum, at 0 K, with the film strained to the substrate. Indices are on the axes of each space group's standard setting. Each crystal was relaxed beforehand in r²SCAN+rVV10 in VASP. The learned potential PET-MAD ranked its faces and endings, and with D3 chose the arrangement, and but for magnetic metals and some other magnets set the film's thinning and inner displacements and each slab's far face, which DFT holds as they are. r²SCAN+rVV10 in our DFT code (PAW, 480 eV, dipole correction) relaxed up to 6 Å on each side of the interface, and the same atoms of each slab alone, for up to three pairs of endings. The values are those of the pair with the highest work of separation less the cost of its two cuts, which is the potential's less what the bare slabs gain in DFT. Band edges are those of the unstrained bulk crystals in HSE06, plus any spin–orbit shift from r²SCAN in VASP, lined up by the atoms' potentials in each slab's middle, and followed to the interface along any field there.", "check_against_measurements": {"summary": "The barriers were compared with published measurements on 249 pairs, whatever face was measured and with a pair's two barriers related by its measured gap, and were 0.45 eV off for electrons and 0.53 for holes (root mean square), with the largest misses on wide gaps. Their differences between two substrates under one metal beat predicting none, though for electrons only narrowly without the gaps of over 5 eV, but those between two metals on one substrate didn't: they were 0.44 eV off against 0.38, though 70% of those measured at 0.2 eV or more had the right sign. The works were compared with those of 62 pairs, mostly from liquid drops on ceramics or glass and then raised by 28% (the median by which the solid metals' calculated surface energies exceed their liquids' measured surface tensions), and were 0.76 J/m² too high on average, most of all on nitrides, SiC and diamond, and their differences were worse than predicting none (1.04 against 0.54 J/m²). The dipole is unchecked. Where two metals' barriers were calculated to differ by 0.65 eV or more, the measured difference was typically a third of that, so a ranking of metals is the calculation's, and may not hold in real contacts. The 25 electron barriers that were calculated at 0.6 eV or less, with 1.5 eV or more for holes, were 0.5 eV too low on average. About a fifth of the library was added after this comparison: most of its magnets, ordered alloys and semimetals, every crystal of over 24 atoms, and those with Pr, Nd or a noble gas. Eleven electron barriers with those metals, seven of them Cr's, were then 0.77 eV off, or 0.43 without Cr on BN, which was 2.2 eV too low. Three more were stopped unfinished.", "properties": {"electron barrier": {"bar": "missed, with an error in a change of substrate of 0.63 eV, against a bar of 0.40 and 1.31 for predicting no change", "least_change_taken_as_resolved": "0.65 eV"}, "hole barrier": {"bar": "missed, with an error in a change of substrate of 0.80 eV, against a bar of 0.40 and 1.71 for predicting no change", "least_change_taken_as_resolved": "0.8 eV"}}, "failed": {"a barrier's change between two metals on one substrate": "an error of 0.44 eV, against a bar of 0.40 and 0.38 for predicting no change", "work of separation": "an error in a change of 1.04 J/m², against a bar of 0.45 and 0.54 for predicting no change"}}, "known_limit": "Against measurements of liquid metals on crystals with a gap, this method's works of separation did worse than predicting no change. They are those of ideal, clean faces, and can be many times the measured ones, above all on diamond, SiC and nitrides. Our DFT code often warns that a k-mesh, which is shifted off Γ, lacks the crystal's symmetry. For 107 bulk crystals with that warning, the HSE06 gaps were within 0.1 eV of VASP's. Its effect on the slabs is untested.", "warnings": ["V is taken to have no magnetic order, and so has no spin here, whether or not r²SCAN would give it a moment.", "Nothing tests how far the two crystals would react in time, or whether this interface could be grown. Other faces, endings or oxygen contents can give very different values."], "caution": "Some of these results are doubtful; see the notes after them.", "substrate": {"formula": "ZnGeO3", "space_group": "R-3", "lattice_lengths_A": [4.965, 4.965, 13.788], "face": "(0001)", "cells_in_the_ending": 1, "outer_planes_before_relaxing": "Zn, O₃ at 0.8 Å, Ge₂ at 1.8 Å, O₃ at 2.9 Å", "on_the_relaxed_bare_face": "each element's outermost atom lies at a depth of 0.0 Å for Zn, 0.3 Å for O and 1.2 Å for Ge", "hse06_gap_eV": 4.46, "r2scan_rvv10_gap_without_spin_orbit_coupling_eV": 3.2, "spin_orbit_coupling_included": true, "bare_ionisation_energy_eV": 7.7, "bare_electron_affinity_eV": 3.24}, "film": {"formula": "V", "space_group": "Im-3m", "lattice_lengths_A": [2.979, 2.979, 2.979], "face": "(110)", "cells_in_the_ending": 1, "outer_planes_before_relaxing": "V, V at 2.1 Å", "note": "The lattice lengths are the unstrained crystal's, and the bare levels the strained film's.", "bare_work_function_eV": 4.9}, "fit": "10 cells of V(110) on 3 of ZnGeO₃(0001), with [1-13] along [1-210], in 64.1 Å² and 180 atoms; the film is strained by +2.1% and +0.0% in the plane and −1.4% along its normal", "values": {"electron_barrier_eV": 0.08, "hole_barrier_eV": 4.38, "work_of_separation_J_per_m2": 1.75, "shortest_distance_across_A": 2.22, "interface_dipole_eV": 1.58}, "standard_errors": {"electron_barrier_eV": 0.2, "hole_barrier_eV": 0.2, "interface_dipole_eV": 0.2}, "definitions": {"electron_barrier_eV": "The substrate's conduction edge less the Fermi level.", "hole_barrier_eV": "The Fermi level less the substrate's valence edge.", "work_of_separation_J_per_m2": "The energy to part the interface into two relaxed slabs, with the film still strained.", "shortest_distance_across_A": "The shortest distance between an atom of the substrate and one of the film.", "interface_dipole_eV": "How far joining raises the film's levels against the substrate's, from where a common vacuum level puts them.", "standard_errors": "Rough allowances for tied endings, a field in a slab, charge in r²SCAN's bands or a semimetal's gap on the k-mesh. They aren't statistical, and leave out the method's own error."}, "search": ["the learned potential PET-MAD, with D3's dispersion, relaxed 32 placings, and has a work of separation of 2.14 J/m² for this one", "ZnGeO₃ ends, before relaxing and in one cell of its face, in Zn, O₃ at 0.8 Å, Ge₂ at 1.8 Å, O₃ at 2.9 Å"], "other_endings": [], "bonding": "shortest distance across 2.22 Å (V–O, the film's atom first); contacts within 1.17 times their covalent radii and 0.7 Å of both atoms' shortest: V–O 9.4 per nm² at 2.22–2.36 Å, V–Zn 18.7 per nm² at 2.43–3.10 Å", "structure": {"cell_A": [[4.965, 0.0, 0.0], [-2.483, 12.901, 0.0], [0.0, 0.0, 43.2]], "symbols": "Zn O O O Ge Ge O O O Zn Zn O O O Ge Ge O O O Zn Zn O O O Ge Ge O O O Zn Zn O O O Ge Ge O O O Zn Zn O O O Ge Ge O O O Zn Zn O O O Ge Ge O O O Zn Zn O O O Ge Ge O O O Zn Zn O O O Ge Ge O O O Zn Zn O O O Ge Ge O O O Zn Zn O O O Ge Ge O O O Zn Zn O O O Ge Ge O O O Zn Zn O O O Ge Ge O O O Zn V V V V V V V V V V V V V V V V V V V V V V V V V V V V V V V V V V V V V V V V V V V V V V V V V V V V V V V V V V V V", "substrate_atoms": 120, "positions_from_the_learned_potential_A": [[2.48, 4.3, 7.2], [1.58, 2.68, 7.48], [4.01, 1.6, 7.47], [1.86, 0.02, 7.47], [-0.0, 2.87, 8.43], [2.48, 1.43, 8.59], [0.87, 1.6, 9.58], [3.43, 2.75, 9.58], [0.67, 4.25, 9.58], [2.48, 4.3, 10.4], [0.0, 2.87, 11.3], [4.11, 1.25, 12.09], [1.51, 0.12, 12.09], [1.83, 2.93, 12.09], [2.48, 1.43, 12.99], [2.48, 4.3, 13.29], [3.34, 0.19, 14.2], [0.97, 1.31, 14.2], [3.13, 2.8, 14.2], [-0.0, 2.87, 14.98], [2.48, 1.43, 15.9], [4.11, 4.11, 16.68], [1.51, 2.99, 16.68], [4.32, 1.5, 16.68], [0.0, 0.0, 17.59], [-0.0, 2.87, 17.89], [3.34, 3.05, 18.8], [0.97, 4.18, 18.8], [0.65, 1.37, 18.8], [2.48, 1.43, 19.47], [2.5, 4.28, 20.44], [1.58, 2.71, 21.31], [3.99, 1.56, 21.34], [1.81, 0.04, 21.31], [-0.03, 2.87, 22.29], [2.44, 1.46, 22.41], [0.87, 1.63, 23.42], [3.36, 2.69, 23.47], [0.58, 4.24, 23.48], [2.46, 12.89, 23.85], [0.0, 8.6, 7.2], [-0.91, 6.98, 7.48], [1.53, 5.9, 7.47], [-0.62, 4.32, 7.47], [2.48, 7.17, 8.43], [-0.0, 5.73, 8.59], [3.35, 5.9, 9.58], [0.95, 7.05, 9.58], [3.15, 8.55, 9.58], [0.0, 8.6, 10.4], [2.48, 7.17, 11.3], [1.62, 5.55, 12.09], [3.99, 4.42, 12.09], [-0.65, 7.23, 12.09], [0.0, 5.73, 12.99], [-0.0, 8.6, 13.29], [0.86, 4.49, 14.2], [3.46, 5.61, 14.2], [0.65, 7.1, 14.2], [2.48, 7.17, 14.98], [0.0, 5.73, 15.9], [1.62, 8.41, 16.68], [-0.97, 7.29, 16.68], [1.83, 5.8, 16.68], [2.48, 4.3, 17.59], [2.48, 7.17, 17.89], [0.86, 7.35, 18.8], [-1.51, 8.48, 18.8], [3.13, 5.67, 18.8], [-0.0, 5.73, 19.47], [0.03, 8.6, 20.43], [-0.81, 7.0, 21.32], [1.61, 5.83, 21.36], [-0.65, 4.35, 21.33], [2.56, 7.18, 22.28], [0.07, 5.72, 22.43], [3.53, 6.0, 23.49], [1.07, 6.98, 23.46], [3.14, 8.6, 23.41], [2.5, 4.41, 24.08], [-2.48, 12.9, 7.2], [1.58, 11.28, 7.48], [-0.95, 10.2, 7.47], [1.86, 8.63, 7.47], [-0.0, 11.47, 8.43], [2.48, 10.03, 8.59], [0.87, 10.2, 9.58], [-1.53, 11.35, 9.58], [0.67, 12.85, 9.58], [-2.48, 12.9, 10.4], [0.0, 11.47, 11.3], [-0.86, 9.85, 12.09], [1.51, 8.72, 12.09], [1.83, 11.53, 12.09], [2.48, 10.03, 12.99], [2.48, 12.9, 13.29], [-1.62, 8.79, 14.2], [0.97, 9.91, 14.2], [-1.83, 11.4, 14.2], [0.0, 11.47, 14.98], [2.48, 10.03, 15.9], [-0.86, 12.71, 16.68], [1.51, 11.59, 16.68], [-0.65, 10.1, 16.68], [0.0, 8.6, 17.59], [-0.0, 11.47, 17.89], [-1.62, 11.65, 18.8], [0.97, 12.78, 18.8], [0.65, 9.97, 18.8], [2.49, 10.03, 19.46], [4.96, 0.02, 20.43], [1.62, 11.32, 21.32], [-0.92, 10.16, 21.3], [1.85, 8.64, 21.3], [0.01, 11.47, 22.25], [2.51, 10.03, 22.39], [0.95, 10.24, 23.44], [-1.51, 11.28, 23.43], [0.56, 12.88, 23.44], [0.03, 8.57, 23.92], [1.21, 3.07, 36.0], [-0.15, 3.71, 34.07], [1.22, 3.06, 31.96], [-0.12, 3.68, 29.94], [1.3, 3.01, 27.88], [0.04, 3.85, 25.64], [1.7, 0.49, 36.0], [0.34, 1.13, 34.07], [1.71, 0.48, 31.96], [0.37, 1.09, 29.87], [1.81, 0.45, 27.74], [0.59, 1.28, 25.9], [3.94, 1.78, 36.0], [2.58, 2.42, 34.07], [3.95, 1.77, 31.96], [2.63, 2.36, 29.92], [4.04, 1.75, 27.75], [2.93, 2.44, 25.68], [2.45, 9.52, 36.0], [1.09, 10.16, 34.07], [2.46, 9.51, 31.96], [1.09, 10.19, 29.86], [2.37, 9.53, 27.76], [1.04, 10.24, 25.61], [-0.28, 10.81, 36.0], [-1.64, 11.45, 34.07], [-0.27, 10.8, 31.96], [-1.64, 11.45, 29.87], [-0.3, 10.79, 27.71], [-1.6, 11.39, 25.65], [1.95, 12.1, 36.0], [0.59, 12.74, 34.07], [1.96, 12.09, 31.96], [0.61, 12.7, 29.86], [2.0, 12.1, 27.71], [0.64, 12.75, 25.61], [2.94, 6.94, 36.0], [1.58, 7.58, 34.07], [2.95, 6.93, 31.96], [1.55, 7.63, 29.92], [2.88, 6.98, 27.89], [1.34, 7.37, 25.72], [0.21, 8.23, 36.0], [-1.15, 8.87, 34.07], [0.22, 8.22, 31.96], [-1.15, 8.9, 29.88], [0.13, 8.24, 27.75], [-1.45, 8.8, 25.89], [3.44, 4.36, 36.0], [2.08, 5.0, 34.07], [3.45, 4.35, 31.96], [2.09, 4.99, 29.92], [3.6, 4.26, 27.95], [2.08, 4.97, 26.41], [0.71, 5.65, 36.0], [-0.65, 6.29, 34.07], [0.72, 5.64, 31.96], [-0.67, 6.32, 29.94], [0.58, 5.74, 27.97], [-0.87, 6.22, 25.68]], "relaxed_positions_A": [[2.48, 4.3, 7.2], [1.58, 2.68, 7.48], [4.01, 1.6, 7.47], [1.86, 0.02, 7.47], [-0.0, 2.87, 8.43], [2.48, 1.43, 8.59], [0.87, 1.6, 9.58], [3.43, 2.75, 9.58], [0.67, 4.25, 9.58], [2.48, 4.3, 10.4], [0.0, 2.87, 11.3], [4.11, 1.25, 12.09], [1.51, 0.12, 12.09], [1.83, 2.93, 12.09], [2.48, 1.43, 12.99], [2.48, 4.3, 13.29], [3.34, 0.19, 14.2], [0.97, 1.31, 14.2], [3.13, 2.8, 14.2], [0.0, 2.87, 14.98], [2.48, 1.43, 15.9], [4.11, 4.11, 16.68], [1.51, 2.99, 16.68], [4.32, 1.5, 16.68], [0.0, 0.0, 17.59], [0.0, 2.87, 17.89], [3.34, 3.05, 18.8], [0.97, 4.18, 18.8], [0.65, 1.37, 18.8], [2.48, 1.44, 19.55], [2.49, 4.3, 20.5], [1.59, 2.7, 21.26], [3.98, 1.56, 21.29], [1.82, 0.04, 21.3], [-0.03, 2.88, 22.26], [2.44, 1.45, 22.41], [0.86, 1.64, 23.34], [3.37, 2.69, 23.42], [0.57, 4.25, 23.44], [2.47, 12.96, 23.95], [0.0, 8.6, 7.2], [-0.91, 6.98, 7.48], [1.53, 5.9, 7.47], [-0.62, 4.32, 7.47], [2.48, 7.17, 8.43], [-0.0, 5.73, 8.59], [3.35, 5.9, 9.58], [0.95, 7.05, 9.58], [3.15, 8.55, 9.58], [0.0, 8.6, 10.4], [2.48, 7.17, 11.3], [1.62, 5.55, 12.09], [3.99, 4.42, 12.09], [-0.65, 7.23, 12.09], [0.0, 5.73, 12.99], [0.0, 8.6, 13.29], [0.86, 4.49, 14.2], [3.46, 5.61, 14.2], [0.65, 7.1, 14.2], [2.48, 7.17, 14.98], [0.0, 5.73, 15.9], [1.62, 8.41, 16.68], [-0.97, 7.29, 16.68], [1.83, 5.8, 16.68], [2.48, 4.3, 17.59], [2.48, 7.17, 17.89], [0.86, 7.35, 18.8], [-1.51, 8.48, 18.8], [3.13, 5.67, 18.8], [-0.0, 5.74, 19.56], [0.01, 8.62, 20.51], [-0.82, 7.0, 21.26], [1.57, 5.85, 21.31], [-0.65, 4.36, 21.28], [2.54, 7.18, 22.26], [0.05, 5.74, 22.44], [3.47, 5.97, 23.39], [1.03, 7.01, 23.43], [3.15, 8.59, 23.33], [2.5, 4.41, 24.08], [-2.48, 12.9, 7.2], [1.58, 11.28, 7.48], [-0.95, 10.2, 7.47], [1.86, 8.63, 7.47], [-0.0, 11.47, 8.43], [2.48, 10.03, 8.59], [0.87, 10.2, 9.58], [-1.53, 11.35, 9.58], [0.67, 12.85, 9.58], [-2.48, 12.9, 10.4], [0.0, 11.47, 11.3], [-0.86, 9.85, 12.09], [1.51, 8.72, 12.09], [1.83, 11.53, 12.09], [2.48, 10.03, 12.99], [2.48, 12.9, 13.29], [-1.62, 8.79, 14.2], [0.97, 9.91, 14.2], [-1.83, 11.4, 14.2], [0.0, 11.47, 14.98], [2.48, 10.03, 15.9], [-0.86, 12.71, 16.68], [1.51, 11.59, 16.68], [-0.65, 10.1, 16.68], [0.0, 8.6, 17.59], [0.0, 11.47, 17.89], [-1.62, 11.65, 18.8], [0.97, 12.78, 18.8], [0.65, 9.97, 18.8], [2.49, 10.03, 19.55], [4.96, 0.01, 20.5], [1.62, 11.32, 21.33], [-0.94, 10.19, 21.3], [1.84, 8.67, 21.27], [0.0, 11.47, 22.29], [2.49, 10.03, 22.43], [0.94, 10.23, 23.45], [-1.52, 11.29, 23.45], [0.56, 12.89, 23.45], [-0.03, 8.58, 24.06], [1.21, 3.06, 36.06], [-0.15, 3.7, 34.13], [1.22, 3.05, 32.02], [-0.11, 3.65, 30.02], [1.33, 3.0, 27.97], [0.06, 3.81, 25.7], [1.71, 0.48, 36.06], [0.35, 1.12, 34.13], [1.72, 0.47, 32.02], [0.4, 1.06, 29.93], [1.81, 0.41, 27.82], [0.55, 1.26, 26.09], [3.94, 1.77, 36.06], [2.58, 2.41, 34.13], [3.95, 1.76, 32.02], [2.64, 2.33, 29.98], [4.04, 1.71, 27.86], [2.93, 2.41, 25.73], [2.45, 9.51, 36.06], [1.09, 10.15, 34.13], [2.46, 9.5, 32.02], [1.09, 10.18, 29.92], [2.36, 9.57, 27.88], [1.09, 10.26, 25.75], [-0.28, 10.8, 36.06], [-1.64, 11.44, 34.13], [-0.27, 10.79, 32.02], [-1.62, 11.43, 29.93], [-0.29, 10.79, 27.76], [-1.63, 11.36, 25.67], [1.96, 12.09, 36.06], [0.6, 12.73, 34.13], [1.97, 12.08, 32.02], [0.64, 12.68, 29.92], [2.01, 12.08, 27.78], [0.61, 12.72, 25.66], [2.95, 6.93, 36.06], [1.59, 7.57, 34.13], [2.96, 6.92, 32.02], [1.56, 7.63, 30.0], [2.91, 6.94, 27.97], [1.4, 7.32, 25.74], [0.22, 8.22, 36.06], [-1.14, 8.86, 34.13], [0.23, 8.21, 32.02], [-1.16, 8.89, 29.96], [0.17, 8.23, 27.88], [-1.4, 8.72, 26.13], [3.45, 4.35, 36.06], [2.09, 4.99, 34.13], [3.46, 4.34, 32.02], [2.09, 4.98, 30.02], [3.61, 4.25, 28.05], [2.13, 4.88, 26.44], [0.72, 5.64, 36.06], [-0.64, 6.28, 34.13], [0.73, 5.63, 32.02], [-0.65, 6.31, 30.03], [0.63, 5.69, 28.06], [-0.73, 6.2, 25.92]], "largest_force_eV_per_A": 0.056}, "notes_on_the_results": {"warnings": ["The Fermi level has reached r²SCAN's own conduction band, whose carriers hold it back, so the barriers are less sure. The edges are read just behind the relaxed atoms."]}, "run_times": ["structure search with the learned potential PET-MAD and D3 (180 atoms): 690 s on 16 vCPUs (AMD EPYC).", "r²SCAN+rVV10 potentials and edges of a bulk crystal in our DFT code (10 atoms): 5 s on 16 vCPUs (AMD EPYC).", "HSE06 band edges of a bulk crystal in our DFT code (10 atoms): 26 s on 16 vCPUs (Intel Xeon).", "r²SCAN+rVV10 relaxation of a slab in our DFT code, 3 runs (60 to 180 atoms): 95 to 3,410 s each on 16 vCPUs (AMD EPYC, Intel Xeon).", "r²SCAN+rVV10 single point of a slab in our DFT code (180 atoms): 1,956 s on 60 vCPUs (Intel Xeon).", "r²SCAN+rVV10 single point of a slab in our DFT code, 2 runs (60 to 120 atoms): 103 to 272 s each on 16 vCPUs (AMD EPYC, Intel Xeon)."]}